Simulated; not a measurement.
{"formula": "BaRuSn4", "space_group": "I4/mcm", "property": "Bader charges", "method": {"name": "r²SCAN, with Bader's analysis of the density", "program": "our DFT code", "known_error": "In our tests on over 100 crystals, our DFT code's and VASP's mean charges of an element differed by 0.01 e in the median, and by about 0.3 e at most, in perchlorates, where our DFT code's match a calculation with all the electrons."}, "notes": ["A Bader charge is not an oxidation state: in a salt it's usually smaller, and in an alloy it also counts how the atoms share the space.", "Our own script averages the atoms' charges, and gives any maximum of the density on a bond between two like atoms of a non-metal or metalloid to those atoms.", "Electrons between the atoms, as in an electride, count as an atom's unless the density has a maximum there.", "The values leave out spin–orbit coupling."], "values": {"mean_charges_e": {"Ba": 1.26, "Ru": -0.83, "Sn": -0.11}, "mean_basin_volumes_Å3": {"Ba": 31.1, "Ru": 20.9, "Sn": 29.9}}, "structure": {"cell": {"a": 6.78, "c": 14.955}, "sites": [["Ba", "4c", 0, 0, 0], ["Ru", "4a", 0, 0, 0.25], ["Sn", "16l", 0.1591, 0.6591, 0.1709]], "relaxed_in": "r²SCAN", "starting_structure": "a guess, made by putting other elements into another crystal's structure, and relaxing or resizing it with learned potentials"}, "ground_state": {"method": "r²SCAN", "program": "our DFT code", "energy_above_hull_meV_per_atom": 101, "magnetic_order": "none"}, "run_times": {"this_property": ["Our DFT code, r²SCAN single point with Bader charges (12 atoms, 256 k-points): 53 s on 4 vCPUs (Intel Xeon)."]}}